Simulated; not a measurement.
{"property": "nucleation of a metal on a surface: a small cluster, flat against heaped", "metal": "Nb", "atoms": 2, "substrate": "Mo(110)", "series": ["Nb clusters on Mo(110), by the number of atoms", "Clusters of 2 atoms on Mo(110), by the metal", "Clusters of 2 Nb atoms, by the substrate"], "slab": "The slab was cut from the bulk crystal, and its lowest 48 atoms are held. Its cell has 96 atoms.", "method": "Plane-wave PAW DFT, with a dipole correction, a 3×3 k-mesh and 0.15 eV of Gaussian smearing, from which the energies are extrapolated to none. r²SCAN+rVV10 (cutoff 450 eV) chose the structures. RPBE (420 eV) and PBEsol (420 eV) relaxed those again wherever they give a value, with no wider search. Each of these has its own lattice constant. In the DFT code each final energy had a search for lower electronic states with collinear spins, which doesn't try every magnetic order. There is no spin–orbit, zero-point or thermal term, and no vibrations were calculated. The free atom is in each method's lowest state, which needn't be the real atom's.", "search": "The learned potentials PET-MAD-S v1.6.0 and PET-OMat-S v1.0.0 (with D3) relaxed 200 random, grown and altered starts, and any that split or came within 4.3 Å of its periodic image was dropped. r²SCAN+rVV10 at 450 eV on a 2×2 k-mesh shifted off Γ began to relax 3 of their low structures, and went on with 1, of which 1 had the full settings. A potential also chose some of the relaxations' steps, but every structure here ends on DFT's own forces (at most 0.06 eV/Å, or 0.08 in the other relaxed methods).", "definitions": "A cluster is heaped if an atom sits on top of others, or stands over 1.2 Å above one and clearly further from the slab, so an upright one counts. Any other is called flat, and can be tilted, puckered or even three-dimensional. Either may be a saddle. One under which a bond of the slab has parted counts apart, as reacted. Reactions, alloying and defects weren't searched for. But for their difference, the energies are of the lower of flat and heaped, and a positive binding is a gain.", "known_errors": "This method missed our own marks against measurements. In r²SCAN+rVV10, dimers' binding on metals had a median error of 47% (0.09 eV; always guessing the measured median gives 34%), too strong in 6 of 14, with the right sign in 10 of 11 changes over 0.1 eV. Lone atoms' binding, nearly all on metals, had a median error of 26% (0.53 eV; always guessing the measured median gives 15%), too strong in 21 of 26, with the right sign in 48 of 62 changes over 0.1 eV. Whether the flat cluster of six is the lower gave the observed wetting in 50 of 59 pairs, and wrongly said 'wets' in 9 and 'does not wet' in 0, while guessing that metals alone are wetted gets 50. No nitride, silica or passivated face was among these. A search of twice the effort from another seed, on 25 random pairs of this sort, ended over 0.1 eV lower for 8 of 129 structures and as much higher for 1 (by at most 1.2 eV, or 11% of that one's binding against free atoms). It found 6 forms that the first hadn't, and missed 3. With a denser mesh (and a metal one layer thicker) or a wider sheet, the binding per atom of 12 clusters of four against free atoms moved by at most 0.09 eV (2%). Heaped less flat moved by at most 0.11 eV (10% of its mean size), but for one case whose new search missed the lowest heap, by 2.0 eV.", "doubts": ["Some of these results are doubtful; see the notes after them."], "energies_eV": {"binding per atom, against lone adatoms": {"r²SCAN+rVV10": 0.26, "RPBE": 0.26, "PBEsol": 0.31}, "binding of the last atom, against a lone adatom": {"r²SCAN+rVV10": 0.53, "RPBE": 0.52, "PBEsol": 0.62}, "energy per atom over the bulk metal": {"r²SCAN+rVV10": 0.49, "RPBE": 0.43, "PBEsol": 0.55}, "binding per atom, against free atoms": {"r²SCAN+rVV10": 6.27, "RPBE": 5.96, "PBEsol": 7.15}}, "agreement_on_the_sign": {"binding per atom, against lone adatoms": "all 3 methods agree"}, "forms_not_found": {"heaped": "The potentials' search gave no heaped structure, so DFT tried none."}, "structures_in_r²SCAN+rVV10": {"surface_cell_ang": [[10.89, -7.7], [7.26, 10.27]], "flat": {"shape": "a line", "raised_atoms": 0, "distances_between_neighbours_ang": [2.61], "each_atom's_nearest_in_the_slab_ang": ["Mo 2.50, Mo 2.54", "Mo 2.50, Mo 2.54"], "heights_over_the_clean_slab's_highest_atom_but_H_ang": [2.02, 2.02], "largest_move_of_a_slab_atom_but_H_ang": 0.08, "bader_charge_e": 0.47, "atoms'_Hirshfeld_moments_muB": [0.0, 0.0], "moment_of_the_cell_muB": 0.0, "work_function_eV": 4.15, "binding_within_the_cluster_lifted_off_and_frozen_eV": 2.24, "binding_of_that_frozen_cluster_to_the_slab_eV": 10.3, "distance_to_its_periodic_image_ang": 11.3, "atoms_from_its_middle_ang": ["Nb 1.31 -0.02 0.00", "Nb -1.31 0.02 0.00"], "nearest_slab_atoms_ang": ["Mo 0.46 -1.33 -1.96", "Mo -0.46 1.33 -1.96", "Mo 2.23 1.27 -1.99", "Mo -2.23 -1.27 -1.99", "Mo 3.20 -1.29 -1.95", "Mo -3.20 1.29 -1.95"]}}, "lone_adatom": {"binding_against_the_free_atom_eV": {"r²SCAN+rVV10": 6.01, "RPBE": 5.7, "PBEsol": 6.84}, "in_r²SCAN+rVV10": {"each_atom's_nearest_in_the_slab_ang": ["Mo 2.48, Mo 2.48, Mo 2.82, Mo 2.84"], "heights_over_the_clean_slab's_highest_atom_but_H_ang": [1.89], "largest_move_of_a_slab_atom_but_H_ang": 0.11, "bader_charge_e": 0.34, "atoms'_Hirshfeld_moments_muB": [0.0], "moment_of_the_cell_muB": 0.0, "work_function_eV": 4.39}}, "free_atom's_unpaired_electrons": {"r²SCAN+rVV10": 5.0, "RPBE": 5.0, "PBEsol": 5.0}, "bulk_metal_cohesive_energy_eV": {"r²SCAN+rVV10": 6.76, "RPBE": 6.39, "PBEsol": 7.7}, "clean_slab_in_r²SCAN+rVV10": {"work_function_eV": 4.75}, "notes_on_the_results": {"doubts": ["The program questioned the state or energy of the free atom in PBEsol (fractionally_occupied_shell)."]}, "run_times": ["search for a cluster's structures on the learned potential PET-MAD-S v1.6.0, 2 runs (97 to 98 atoms): 125 to 225 s each on 8 vCPUs (Intel Xeon).", "search for a cluster's structures on the learned potential PET-OMat-S v1.0.0, 2 runs (97 to 98 atoms): 109 to 338 s each on 8 vCPUs (AMD EPYC, Intel Xeon).", "r²SCAN+rVV10 points of a first look at a cluster (first steps chosen on PET-MAD-S v1.6.0, corrected to them), in the DFT code, 4 runs (97 to 98 atoms): 18 to 28 s each on one H100.", "r²SCAN+rVV10 points of a first look at a cluster (first steps chosen on PET-OMat-S v1.0.0, corrected to them), in the DFT code, 2 runs (97 to 98 atoms): 17 to 20 s each on one H100.", "r²SCAN+rVV10 points that relax a cluster, with the search for lower states (first steps chosen on PET-OMat-S v1.0.0, corrected to them), in the DFT code (98 atoms): 52 s on one H100.", "RPBE points that relax a cluster, with the search for lower states (first steps chosen on PET-OMat-S v1.0.0, corrected to them), in the DFT code (98 atoms): 32 s on one H100.", "PBEsol points that relax a cluster, with the search for lower states (first steps chosen on PET-OMat-S v1.0.0, corrected to them), in the DFT code (98 atoms): 36 s on one H100.", "r²SCAN+rVV10 single points of a cluster lifted off its slab, with the search for lower states, in the DFT code (2 atoms): 14 s on one H100.", "r²SCAN+rVV10 relaxation of a bulk metal in the DFT code, 2 runs (1 atoms): 9 to 10 s each on 8 vCPUs (AMD EPYC).", "r²SCAN+rVV10 relaxation of a clean slab (96 atoms): 973 s on 16 vCPUs (AMD EPYC).", "test of whether clusters break a slab's bonds, on the learned potential PET-MAD-S v1.6.0 (100 atoms): 132 s on 4 vCPUs (AMD EPYC).", "test of whether clusters break a slab's bonds, on the learned potential PET-OMat-S v1.0.0 (100 atoms): 66 s on 4 vCPUs (Intel Xeon).", "r²SCAN+rVV10 points that relax a cluster (first steps chosen on PET-MAD-S v1.6.0, corrected to them), in the DFT code, 2 runs (97 atoms): 22 to 24 s each on one H100.", "r²SCAN+rVV10 points that relax a cluster, with the search for lower states (first steps chosen on PET-MAD-S v1.6.0, corrected to them), in the DFT code (97 atoms): 59 s on one H100.", "RPBE relaxation of a bulk metal in the DFT code, 2 runs (1 atoms): 7 to 8 s each on 8 vCPUs (AMD EPYC).", "RPBE relaxation of a clean slab, 2 runs (96 atoms): 52 to 406 s each on 16 vCPUs (AMD EPYC).", "RPBE points that relax a cluster, with the search for lower states (first steps chosen on PET-MAD-S v1.6.0, corrected to them), in the DFT code (97 atoms): 46 s on one H100.", "PBEsol relaxation of a bulk metal in the DFT code, 2 runs (1 atoms): 7 to 8 s each on 8 vCPUs (AMD EPYC).", "PBEsol relaxation of a clean slab, 2 runs (96 atoms): 48 to 577 s each on 16 vCPUs (AMD EPYC).", "PBEsol points that relax a cluster, with the search for lower states (first steps chosen on PET-MAD-S v1.6.0, corrected to them), in the DFT code (97 atoms): 37 s on one H100.", "r²SCAN+rVV10 single point of a clean slab, with the search for lower states, in the DFT code (96 atoms): 891 s on 16 vCPUs (AMD EPYC).", "r²SCAN+rVV10 states of a free atom in the DFT code (1 atoms): 89 s on 8 vCPUs (AMD EPYC).", "RPBE single point of a clean slab, with the search for lower states, in the DFT code (96 atoms): 519 s on 16 vCPUs (AMD EPYC).", "RPBE states of a free atom in the DFT code (1 atoms): 17 s on 8 vCPUs (AMD EPYC).", "PBEsol single point of a clean slab, with the search for lower states, in the DFT code (96 atoms): 446 s on 16 vCPUs (AMD EPYC).", "PBEsol states of a free atom in the DFT code (1 atoms): 28 s on 8 vCPUs (AMD EPYC)."]}